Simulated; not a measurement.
{"formula": "FrK3H4", "space_group": "I4/mmm", "property": "band gap", "method": {"name": "HSE06, without phonons or spin–orbit coupling, but for the values that name the coupling", "program": "dft", "known_error": "In our tests on 150 semiconductors to which it gave 1 to 4 eV, HSE06 missed the measured gap by 0.3 eV on average, and was up to about 1 eV too narrow in ionic ones."}, "notes": ["The change that spin–orbit coupling makes to the gap is from HSE06 made self-consistent with it.", "In our tests on 16 gaps under 4 eV, HSE06 with the coupling was 0.2 eV narrower than measured on average, and it can be 1 eV narrower in an ionic crystal.", "Coordinates of k are in the reciprocal axes of the conventional cell.", "The remaining notes are on the crystal's structure and ground state.", "Nearly all the compounds of Fr from which the hull is built are copies of like elements' compounds, so a missing competing phase is likelier than usual."], "structure": {"cell": {"a": 5.929, "c": 11.635}, "sites": [["Fr", "2a", 0, 0, 0], ["K", "2b", 0, 0, 0.5], ["K", "4d", 0, 0.5, 0.25], ["H", "4c", 0, 0.5, 0], ["H", "4e", 0, 0, 0.2698]], "relaxed_in": "r²SCAN+rVV10", "starting_structure": "a guess, made by putting other elements into another crystal's structure, with its cell estimated from like compounds, by learned potentials and a fit to DFT's volumes"}, "values": {"band_gap_eV": 3.3, "gap_type": "direct", "valence_top_at": "zone-boundary point k = (0.5, 0.5, 0)", "conduction_bottom_at": "zone-boundary point k = (0.5, 0.5, 0)", "least_direct_gap_eV": 3.3, "band_gap_with_spin_orbit_eV": 3.16, "least_direct_gap_with_spin_orbit_eV": 3.16}, "ground_state": {"method": "r²SCAN+rVV10", "program": "dft", "energy_above_hull_meV_per_atom": 42, "band_gap_eV": 2.65, "band_gap_with_spin_orbit_eV": 2.54, "magnetic_order": "none"}, "run_times": {"this_property": ["HSE06 single point with band energies (8 atoms, 75 k-points, bands at 3 k-points): 13 s on 16 vCPUs (Intel Xeon).", "HSE06 single point (8 atoms, 16 k-points): 9 s on 16 vCPUs (Intel Xeon).", "HSE06+SOC single point (8 atoms, 16 k-points): 61 s on 16 vCPUs (Intel Xeon).", "Together these used 22 vCPU-minutes."]}}